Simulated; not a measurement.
{"property": "segregation of a dopant, solute or vacancy to a planar fault", "host": "RuAl", "host_structure": "B2", "fault": "top of the slip by [0 0 1] on (1 1 0)", "guest": "Co on a site of Al", "series": ["Guests on sites of Al at the top of the slip by [0 0 1] on (1 1 0) in B2 RuAl"], "definition": "A segregation energy is that of the cell with the guest at a site, less that with it at the reference, 9.5 Å from the fault's middle. A negative one means that the fault binds the guest. The crystal has slipped by 0.50 of the vector, where its energy is highest, so a negative one lowers the barrier to slip.", "method": "r²SCAN, with plane waves and PAW, in a fixed periodic cell of 120 sites, in which the faults lie 21 Å apart and the guest 8.4 Å from its images. The learned potential PET-MAD, which knows no charge, relaxed 15 starts, with the guest or its neighbours pushed off each site. r²SCAN relaxed every atom, from each ideal site, keeping each start's symmetry, with each atomic plane's centre held sideways. The plane waves faded out smoothly about a cutoff of 510 eV, with Gaussian smearing of 0.2 eV, and energies are taken to zero width. It was relaxed on 3×3×1 k-points, and its energy is on 9×8×3. The DFT code's search for lower electronic states ran on each final structure, on the coarser mesh, and included magnetic ones. PBEsol and RPBE repeated the main sites as single points on r²SCAN's structures, at 390 and 390 eV. The structures were scaled by 0.998 for PBEsol and 1.013 for RPBE, which brings the pure host to that functional's own volume. There is no spin–orbit coupling, and no vibration or temperature. Neighbours are listed out to 3.15 Å, or to 1.22 times the nearest one's distance if that is more.", "known_errors": "These segregation energies haven't been checked against measurements. Wider or longer cells, or denser k-meshes, moved the energies of ten substitutional solutes in nonmagnetic elemental metals by 0.005 eV (5%) on average, and at most by 0.02. Larger cells weren't tried in compounds. A search with three times the starts and no symmetry changed one of 13 cases drawn at random, none of them an interstitial, by over 0.01 eV. That was Ni in TiN, by 0.06, which can leave its site in several directions. A metal's expansion is an estimate, corrected by the finer mesh's stress and a guessed stiffness, and can differ by 0.05 Å from its relaxed structure's.", "doubts": ["Some of these results are doubtful; see the notes after them."], "segregation_energy_on_the_site_nearest_the_fault's_middle_eV": {"r2SCAN": 0.461, "PBEsol": 0.493, "RPBE": 0.403}, "agreement": "The methods agree on the sign. They span 0.09, or 20% of their mean size.", "lowest_site_near_the_fault": {"height_ang": -5.3, "segregation_energy_eV": {"r2SCAN": 0.034, "PBEsol": 0.011, "RPBE": 0.015}}, "sites": [{"height_ang": -1.22, "segregation_energy_eV": {"r2SCAN": 0.461, "PBEsol": 0.493, "RPBE": 0.403}, "r2SCAN": {"without_the_guest": {"neighbours_ang": "1 Ru at 2.441, 2 Ru at 2.470, 4 Ru at 2.602, 2 Al at 2.848, 2 Al at 2.983", "bader_charge_e": 1.98, "moment_muB": -0.01}, "neighbours_ang": "1 Ru at 2.418, 2 Ru at 2.461, 4 Ru at 2.573, 2 Al at 2.881, 1 Al at 2.982, 1 Al at 2.987", "move_off_the_site_ang": 0.02, "bader_charge_e": 0.25, "moment_muB": 2.31, "segregation_on_the_coarser_mesh_eV": 0.456}}, {"height_ang": -3.13, "segregation_energy_eV": {"r2SCAN": 0.13, "PBEsol": 0.072, "RPBE": 0.074}, "r2SCAN": {"without_the_guest": {"neighbours_ang": "4 Ru at 2.584, 2 Ru at 2.595, 2 Ru at 2.675, 2 Al at 2.848, 2 Al at 2.983, 2 Al at 3.021", "bader_charge_e": 2.11, "moment_muB": -0.0}, "neighbours_ang": "5 Ru at 2.563, 1 Ru at 2.568, 2 Ru at 2.659, 2 Al at 2.835, 1 Al at 2.997, 1 Al at 3.005, 2 Al at 3.054", "move_off_the_site_ang": 0.01, "bader_charge_e": 0.34, "moment_muB": 2.19, "segregation_on_the_coarser_mesh_eV": 0.117}}, {"height_ang": -5.3, "segregation_energy_eV": {"r2SCAN": 0.034, "PBEsol": 0.011, "RPBE": 0.015}, "r2SCAN": {"without_the_guest": {"neighbours_ang": "4 Ru at 2.580, 4 Ru at 2.584, 2 Al at 2.957, 2 Al at 2.983, 2 Al at 3.021", "bader_charge_e": 2.12, "moment_muB": 0.0}, "neighbours_ang": "2 Ru at 2.538, 2 Ru at 2.550, 2 Ru at 2.555, 2 Ru at 2.573, 2 Al at 2.965, 1 Al at 2.997, 1 Al at 3.005, 2 Al at 3.043", "move_off_the_site_ang": 0.02, "bader_charge_e": 0.33, "moment_muB": 2.13, "segregation_on_the_coarser_mesh_eV": 0.008}}, {"height_ang": -7.37, "segregation_energy_eV": {"r2SCAN": -0.038}, "r2SCAN": {"without_the_guest": {"neighbours_ang": "6 Ru at 2.585, 2 Ru at 2.592, 2 Al at 2.957, 2 Al at 2.983, 2 Al at 3.002", "bader_charge_e": 2.11, "moment_muB": 0.0}, "neighbours_ang": "6 Ru at 2.552, 2 Ru at 2.563, 2 Al at 2.978, 2 Al at 3.001, 2 Al at 3.016", "move_off_the_site_ang": 0.0, "bader_charge_e": 0.32, "moment_muB": 2.12, "segregation_on_the_coarser_mesh_eV": -0.078}}, {"height_ang": -9.51, "role": "the reference", "stands_at_eV": 0.0, "r2SCAN": {"without_the_guest": {"neighbours_ang": "8 Ru at 2.582, 2 Al at 2.969, 2 Al at 2.983, 2 Al at 3.002", "bader_charge_e": 2.12, "moment_muB": -0.0}, "neighbours_ang": "3 Ru at 2.550, 5 Ru at 2.554, 2 Al at 2.983, 2 Al at 3.000, 2 Al at 3.018", "move_off_the_site_ang": 0.0, "bader_charge_e": 0.33, "moment_muB": 2.13}}], "clean_fault_r2SCAN": {"energy_mJ_per_m2": 1130, "expansion_along_the_normal_ang": 0.31, "volume_for_each_site_ang3": 13.47}, "perfect_crystal_r2SCAN": {"space_group": "Pm-3m (221)", "unstrained_cell_to_which_the_indices_refer": {"a_ang": 2.983, "b_ang": 2.983, "c_ang": 2.983, "alpha": 90.0, "beta": 90.0, "gamma": 90.0}, "bulk_modulus_at_fixed_shape_and_sites_GPa": 220}, "structures_r2SCAN": {"about": "The atoms are those nearest the guest, in Å from it, with z along the fault's normal.", "cell_ang": [[0.0, 8.438, 0.0], [-8.95, 0.0, 0.0], [-1.492, 0.0, 21.407]], "at_a_height_of_-1.22_ang": ["Co 0.000 0.000 0.000", "Ru 0.005 0.000 2.418", "Ru -1.473 0.000 -1.972", "Ru 1.475 0.000 -1.970", "Ru -1.478 2.088 0.278", "Ru -1.478 -2.088 0.278", "Ru 1.480 2.086 0.280", "Ru 1.480 -2.086 0.280", "Al 0.002 2.124 -1.946", "Al 0.002 -2.124 -1.946", "Al -2.982 0.000 -0.009", "Al 2.987 0.000 -0.010", "Al -1.496 2.119 2.729", "Al -1.496 -2.119 2.729", "Al 1.499 2.121 2.730", "Al 1.499 -2.121 2.730", "Ru -2.969 0.000 2.429", "Ru 2.972 0.000 2.429", "Al 0.002 0.000 -4.107", "Al -2.989 2.110 -1.941", "Al -2.989 -2.110 -1.941", "Al 2.992 2.110 -1.940", "Al 2.992 -2.110 -1.940", "Al 0.002 4.219 0.000"], "at_the_reference": ["Co 0.000 0.000 0.000", "Ru -1.482 0.000 2.074", "Ru 1.480 0.000 2.076", "Ru -1.477 0.000 -2.082", "Ru -1.478 2.083 0.019", "Ru -1.478 -2.083 0.019", "Ru 1.478 2.083 0.017", "Ru 1.478 -2.083 0.017", "Ru 1.478 0.000 -2.084", "Al 0.000 2.123 -2.096", "Al 0.000 -2.123 -2.096", "Al 2.999 0.000 -0.004", "Al -3.001 0.000 -0.005", "Al 0.000 2.121 2.146", "Al 0.000 -2.121 2.146", "Al -0.001 0.000 4.202", "Al -2.983 2.108 -2.086", "Al -2.983 -2.108 -2.086", "Al 2.984 2.109 -2.086", "Al 2.984 -2.109 -2.086", "Al 0.000 4.219 -0.004", "Al 0.000 0.000 -4.225", "Al 2.983 2.108 2.134", "Al 2.983 -2.108 2.134", "Al -2.984 2.109 2.134", "Al -2.984 -2.109 2.134"]}, "notes_on_the_results": {"doubts": ["The two farthest sites differ by 0.038 eV, or 8% of the largest energy near the fault, so the reference is that uncertain.", "In PBEsol the largest moments at the main sites are 1.3, 1.79, 1.21 and 1.28 μB, unlike r²SCAN's, so its energies are of another magnetic state.", "r²SCAN gave the host's atoms moments of up to 0.75 μB, though it isn't a magnet, and magnetised the fault even without a guest. It tends to overstate metals' magnetism.", "This is the straight path's top. Without a guest, a path that relaxes sideways is 9% lower in r²SCAN."]}, "run_times": ["r²SCAN relaxation of the perfect crystal, in the DFT code (2 atoms): 15 s on 8 vCPUs (AMD EPYC).", "r²SCAN single points of the perfect crystal, in the DFT code (20 atoms): 61 s on 8 vCPUs (AMD EPYC).", "r²SCAN relaxations and single points along a slip, in the DFT code (20 atoms): 681 s on 16 vCPUs (AMD EPYC).", "a search of a guest's sites and forms on the learned potential PET-MAD (120 atoms): 41 s on 16 vCPUs (AMD EPYC).", "r²SCAN runs of the wide cell without a guest, in the DFT code, 2 runs (120 atoms): 141 to 501 s each on 16 vCPUs (AMD EPYC, Intel Xeon).", "r²SCAN relaxation and single point of a guest at one site, in the DFT code, 5 runs (120 atoms): 779 to 2,378 s each on 32 vCPUs (AMD EPYC, AMD EPYC 9755).", "PBEsol search for the perfect crystal's volume, in the DFT code (2 atoms): 6 s on 8 vCPUs (AMD EPYC).", "PBEsol single points on r²SCAN's structures, in the DFT code, 4 runs (120 atoms): 30 to 36 s each on one H100.", "RPBE search for the perfect crystal's volume, in the DFT code (2 atoms): 9 s on 8 vCPUs (AMD EPYC).", "RPBE single points on r²SCAN's structures, in the DFT code, 4 runs (120 atoms): 31 to 38 s each on one H100."]}